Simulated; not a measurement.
{"property": "nucleation of a metal on a surface: a small cluster, flat against heaped", "metal": "Mo", "atoms": 6, "substrate": "Si(111), with one CH₃ on each top Si atom", "series": ["Mo clusters on Si(111), with one CH₃ on each top Si atom, by the number of atoms", "Clusters of 6 atoms on Si(111), with one CH₃ on each top Si atom, by the metal", "Clusters of 6 Mo atoms, by the substrate"], "slab": "The slab was cut from the bulk crystal, with 3 bilayers and an H-capped back. The lowest bilayer and its H are held. Its cell has 99 atoms. A cluster on top may be only metastable, and bindings can't be compared between metals here.", "method": "Plane-wave PAW DFT, with a dipole correction, a 2×2 k-mesh and 0.03 eV of Gaussian smearing, from which the energies are extrapolated to none. r²SCAN+rVV10 (cutoff 510 eV) chose the structures. PBEsol (510 eV) and rev-vdW-DF2 (510 eV) relaxed those again wherever they give a value, with no wider search. All are on r²SCAN+rVV10's lattice. HSE06+D3(BJ) (510 eV) gives single points on r²SCAN+rVV10's structures. In the DFT code each final energy had a search for lower electronic states with collinear spins, which doesn't try every magnetic order. There is no spin–orbit, zero-point or thermal term, and no vibrations were calculated. The free atom is in each method's lowest state, which needn't be the real atom's.", "search": "The learned potentials PET-MAD-S v1.6.0 and PET-OMat-S v1.0.0 (with D3) and a third one relaxed 594 random, grown and altered starts, some of them as deep as the lone adatom, and any that split or came within 4.3 Å of its periodic image was dropped. r²SCAN+rVV10 at 450 eV on a 1×1 k-mesh shifted off Γ began to relax 22 of their low structures, and went on with 9, of which 5 had the full settings. A potential also chose some of the relaxations' steps, but every structure here ends on DFT's own forces (at most 0.06 eV/Å, or 0.08 in the other relaxed methods).", "definitions": "A cluster is heaped if an atom sits on top of others, or stands over 1.2 Å above one and clearly further from the slab, so an upright one counts. Any other is called flat, and can be tilted, puckered or even three-dimensional. Either may be a saddle. One under which a bond of the slab has parted counts apart, as reacted. Reactions, alloying and defects weren't searched for. But for their difference, the energies are of the lower of flat and heaped, and a positive binding is a gain.", "known_errors": "This method missed our own marks against measurements. In r²SCAN+rVV10, dimers' binding on metals had a median error of 47% (0.09 eV; always guessing the measured median gives 34%), too strong in 6 of 14, with the right sign in 10 of 11 changes over 0.1 eV. Lone atoms' binding, nearly all on metals, had a median error of 26% (0.53 eV; always guessing the measured median gives 15%), too strong in 21 of 26, with the right sign in 48 of 62 changes over 0.1 eV. Whether the flat cluster of six is the lower gave the observed wetting in 50 of 59 pairs, and wrongly said 'wets' in 9 and 'does not wet' in 0, while guessing that metals alone are wetted gets 50. No nitride, silica or passivated face was among these. A search of twice the effort from another seed, on 25 random pairs of this sort, ended over 0.1 eV lower for 8 of 129 structures and as much higher for 1 (by at most 1.2 eV, or 11% of that one's binding against free atoms). It found 6 forms that the first hadn't, and missed 3. With a denser mesh (and a metal one layer thicker) or a wider sheet, the binding per atom of 12 clusters of four against free atoms moved by at most 0.09 eV (2%). Heaped less flat moved by at most 0.11 eV (10% of its mean size), but for one case whose new search missed the lowest heap, by 2.0 eV.", "doubts": ["Some of these results are doubtful; see the notes after them."], "energies_eV": {"energy per atom over the bulk metal": {"PBEsol": 3.11, "rev-vdW-DF2": 3.02}, "binding per atom, against free atoms": {"PBEsol": 4.01, "rev-vdW-DF2": 3.74}, "binding against two clusters, of 4 and 2 atoms": {"PBEsol": 6.05, "rev-vdW-DF2": 5.36}, "binding against two clusters, of 3 and 3 atoms": {"PBEsol": 7.06, "rev-vdW-DF2": 7.17}}, "forms_not_found": {"flat": "Of the flat structures that r²SCAN+rVV10 followed, 5 became heaped."}, "reacted_over_the_lowest_intact_in_r²SCAN+rVV10_eV": -5.78, "structures_in_r²SCAN+rVV10": {"surface_cell_ang": [[11.53, 0.0], [-5.77, 9.99]], "heaped": {"shape": "three-dimensional", "raised_atoms": 4, "distances_between_neighbours_ang": [2.17, 2.3, 2.3, 2.3, 2.3, 2.49, 2.5, 2.69, 2.7, 2.7, 2.71, 2.76], "each_atom's_nearest_in_the_slab_ang": ["H 2.14, H 2.33, C 2.49", "H 2.21, H 2.23, C 2.49", "H 4.52", "H 3.61", "H 4.52", "H 3.81"], "heights_over_the_clean_slab's_highest_atom_but_H_ang": [2.29, 2.29, 4.77, 3.98, 4.76, 4.18], "largest_move_of_a_slab_atom_but_H_ang": 0.12, "bader_charge_e": 0.19, "atoms'_Hirshfeld_moments_muB": [0.0, 0.0, 0.0, 0.0, 0.0, 0.0], "moment_of_the_cell_muB": 0.0, "highest_filled_and_lowest_empty_level_on_the_mesh_from_the_vacuum_eV": [-3.45, -3.22], "binding_within_the_cluster_lifted_off_and_frozen_eV": 15.2, "binding_of_that_frozen_cluster_to_the_slab_eV": 1.53, "distance_to_its_periodic_image_ang": 8.7, "atoms_from_its_middle_ang": ["Mo -0.63 -0.87 -1.42", "Mo 0.50 0.97 -1.42", "Mo -0.68 -1.21 1.05", "Mo 1.46 -0.91 0.27", "Mo 0.78 1.14 1.05", "Mo -1.43 0.88 0.47"], "nearest_slab_atoms_ang": ["H -1.07 -0.48 -3.48", "H -0.15 1.71 -3.39", "H 1.51 0.93 -3.41", "H -0.30 -2.14 -3.35", "C -1.14 -1.55 -3.76", "C 0.90 1.81 -3.73", "H -2.10 -1.96 -3.41", "H 1.34 2.73 -3.35", "H -2.39 1.16 -3.20", "H 1.92 -1.67 -3.23"]}, "reacted": {"shape": "three-dimensional", "distances_between_neighbours_ang": [2.45, 2.46, 2.53, 2.58, 2.67, 2.7, 2.87, 2.88, 3.01, 3.16], "each_atom's_nearest_in_the_slab_ang": ["Si 2.45, Si 2.59, Si 2.77", "C 2.13", "C 2.25, Si 2.58"], "heights_over_the_clean_slab's_highest_atom_but_H_ang": [-1.13, -0.35, -2.21, -0.1, -1.27, -0.35], "slab_bonds_parted": {"C–Si": 3, "Si–Si": 3}, "largest_move_of_a_slab_atom_but_H_ang": 2.89, "bader_charge_e": 3.12, "atoms'_Hirshfeld_moments_muB": [0.1, 0.6, 0.8, 0.1, 0.0, -0.1], "moment_of_the_cell_muB": 2.0, "highest_filled_and_lowest_empty_level_on_the_mesh_from_the_vacuum_eV": [-3.55, -3.34], "distance_to_its_periodic_image_ang": 7.2, "atoms_from_its_middle_ang": ["Mo -0.75 2.23 -0.23", "Mo 1.49 1.64 0.55", "Mo 0.31 -0.21 -1.31", "Mo -0.61 -2.15 0.80", "Mo -2.20 -0.57 -0.37", "Mo 1.76 -0.93 0.55"], "nearest_slab_atoms_ang": ["C -0.97 -2.83 2.79", "H 1.10 3.08 2.08", "H -3.49 -0.01 1.28", "H 2.61 1.37 2.41", "C 2.62 0.26 2.25", "H -2.38 2.68 1.26", "C 0.03 3.16 1.72", "Si 1.11 1.98 -2.05", "Si -0.51 0.24 1.41", "Si 3.03 0.58 -1.11", "Si 1.00 -2.88 -1.00", "Si -1.16 -2.25 -1.96", "Si -3.01 -2.97 -0.05", "Si -2.65 1.53 -1.88", "H -0.99 -3.92 2.69", "Si -2.69 3.78 -1.08", "H 3.39 -2.96 1.02", "Si 1.53 3.89 -0.91", "C -2.86 3.58 0.81", "H -0.15 -2.57 3.47", "H 3.69 0.03 2.24", "Si -4.63 0.53 -1.02", "Si 3.04 -1.70 -1.75", "H 2.16 -0.14 3.16", "C -4.43 0.46 0.88", "H -1.92 -2.52 3.24", "H -0.07 4.24 1.60", "H -0.57 2.84 2.56", "Si -4.53 -1.79 -1.60", "Si -0.58 4.82 -1.63", "H 4.70 -1.80 1.36", "H -2.52 4.45 1.36", "C 4.48 -2.79 0.95", "H -0.08 -5.43 1.36", "Si -0.71 -1.67 -4.18"]}}, "states_in_HSE06+D3(BJ)": {"heaped": {"moment_of_the_cell_muB": 0.0, "highest_filled_and_lowest_empty_level_on_the_mesh_from_the_vacuum_eV": [-3.63, -3.11]}, "clean slab": {"band_edges_from_the_vacuum_on_a_3x3_mesh_through_Gamma_eV": [-4.23, -2.56]}}, "lone_adatom": {"in_r²SCAN+rVV10": {"each_atom's_nearest_in_the_slab_ang": ["H 2.06, H 2.06, H 2.07, Si 2.42, Si 2.42, Si 2.42, C 2.55, C 2.55"], "heights_over_the_clean_slab's_highest_atom_but_H_ang": [-1.18], "largest_move_of_a_slab_atom_but_H_ang": 0.1, "atoms'_Hirshfeld_moments_muB": [0.0], "moment_of_the_cell_muB": 0.0, "highest_filled_and_lowest_empty_level_on_the_mesh_from_the_vacuum_eV": [-3.22, -2.55]}}, "free_atom's_unpaired_electrons": {"r²SCAN+rVV10": 6.0, "PBEsol": 6.0, "rev-vdW-DF2": 6.0, "HSE06+D3(BJ)": 6.0}, "bulk_metal_cohesive_energy_eV": {"r²SCAN+rVV10": 5.99, "PBEsol": 7.12, "rev-vdW-DF2": 6.76}, "clean_slab_in_r²SCAN+rVV10": {"band_edges_from_the_vacuum_on_a_3x3_mesh_through_Gamma_eV": [-3.96, -2.72]}, "other_runs": "Those of the lone adatom, the clean slab and the other references are in this pair's record of two atoms, and each smaller cluster's in its own.", "notes_on_the_results": {"doubts": ["The lone adatom lies 1.2 Å below the slab's highest atom but H, and so in the surface or a hollow of it.", "With 2, 3, 4, 5 and 6 Mo a reacted structure lies lower in r²SCAN+rVV10, so the intact ones that the energies use are only metastable."]}, "run_times": ["relaxations with a learned potential, and not DFT, 4 runs (105 atoms): 1 to 33 s each on one shared H100.", "search for a cluster's structures on the learned potential PET-MAD-S v1.6.0 (105 atoms): 1,018 s on 8 vCPUs (AMD EPYC).", "search for a cluster's structures on the learned potential PET-OMat-S v1.0.0 (105 atoms): 1,369 s on 8 vCPUs (AMD EPYC).", "r²SCAN+rVV10 points of a first look at a cluster (first steps chosen on PET-MAD-S v1.6.0, corrected to them), in the DFT code, 5 runs (105 atoms): 302 to 658 s each on 8 vCPUs (AMD EPYC, Intel Xeon).", "r²SCAN+rVV10 points of a first look at a cluster (first steps chosen on PET-OMat-S v1.0.0, corrected to them), in the DFT code, 9 runs (105 atoms): 226 to 1,938 s each on 8 vCPUs (AMD EPYC, Intel Xeon).", "r²SCAN+rVV10 points of a first look at a cluster, in the DFT code, 6 runs (105 atoms): 227 to 418 s each on 8 vCPUs (AMD EPYC, Intel Xeon).", "r²SCAN+rVV10 points that relax a cluster (first steps chosen on PET-OMat-S v1.0.0, corrected to them), in the DFT code, 3 runs (105 atoms): 291 to 1,412 s each on 8 vCPUs (AMD EPYC, Intel Xeon).", "r²SCAN+rVV10 points that relax a cluster (first steps chosen on PET-MAD-S v1.6.0, corrected to them), in the DFT code, 3 runs (105 atoms): 191 to 1,723 s each on 8 vCPUs (AMD EPYC, Intel Xeon).", "r²SCAN+rVV10 points that relax a cluster, in the DFT code, 2 runs (105 atoms): 42 to 93 s each on 8 vCPUs (AMD EPYC, Intel Xeon).", "r²SCAN+rVV10 points that relax a cluster, with the search for lower states, in the DFT code (105 atoms): 584 s on 16 vCPUs (Intel Xeon).", "r²SCAN+rVV10 points that relax a cluster, with the search for lower states (first steps chosen on PET-MAD-S v1.6.0, corrected to them), in the DFT code (105 atoms): 813 s on 16 vCPUs (Intel Xeon).", "r²SCAN+rVV10 points that relax a cluster, with the search for lower states (first steps chosen on PET-OMat-S v1.0.0, corrected to them), in the DFT code, 2 runs (105 atoms): 366 to 643 s each on 16 vCPUs (AMD EPYC).", "search for a cluster's structures at the lone adatom's depth, on the learned potential PET-MAD-S v1.6.0, 2 runs (105 atoms): 414 to 573 s each on 16 vCPUs (AMD EPYC).", "search for a cluster's structures at the lone adatom's depth, on the learned potential PET-OMat-S v1.0.0, 2 runs (105 atoms): 217 to 238 s each on 16 vCPUs (AMD EPYC, Intel Xeon).", "r²SCAN+rVV10 points of a first look at a cluster (first steps chosen on PET-MAD-S v1.6.0, corrected to them), in the DFT code (105 atoms): 38 s on one H100.", "r²SCAN+rVV10 points of a first look at a cluster (first steps chosen on PET-OMat-S v1.0.0, corrected to them), in the DFT code (105 atoms): 29 s on one H100.", "r²SCAN+rVV10 points that relax a cluster (first steps chosen on PET-MAD-S v1.6.0, corrected to them), in the DFT code (105 atoms): 27 s on one H100.", "r²SCAN+rVV10 points that relax a cluster, with the search for lower states (first steps chosen on PET-MAD-S v1.6.0, corrected to them), in the DFT code (105 atoms): 44 s on one H100.", "PBEsol points that relax a cluster, with the search for lower states, in the DFT code (105 atoms): 157 s on 16 vCPUs (AMD EPYC).", "rev-vdW-DF2 points that relax a cluster, with the search for lower states, in the DFT code (105 atoms): 157 s on 16 vCPUs (AMD EPYC).", "HSE06+D3(BJ) single point of a cluster on its slab, with the search for lower states, in the DFT code (105 atoms): 44 s on one H200.", "r²SCAN+rVV10 single points of a cluster lifted off its slab, with the search for lower states, in the DFT code (6 atoms): 97 s on 8 vCPUs (AMD EPYC)."]}